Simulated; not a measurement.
{"series": "Paramagnetic pairs with an interstitial H in α-Al₂O₃, at the charge 0", "what_changes": "its partner (a small v is a vacancy)", "about": "These values are gathered from the members' own records, and the series may have further members that aren't given here. A pair of members is compared in the methods that have both. The methods disagree on it if two put it in opposite orders, each by more than any stated margin, and it's otherwise too close to tell if one is within that margin. Signs are counted likewise. A percentage is null where the mean size is within the margin. Agreement between methods doesn't show that they're right.", "quantities": [{"quantity": "the principal hyperfine coupling of ²⁷Al, for the shell and along the axis where it's largest in HSE06, in MHz", "methods_and_checks": ["These are calculated by DFT in VASP, in HSE06, a dielectric-dependent PBE0, r²SCAN and PBEsol, all at HSE06's static structure, with no spin–orbit coupling. Even in the hybrids, a small isotropic part can be off by tens of per cent or more for that reason, as each record's tests on radicals show. Each cell has one k-point. For the same spin density a coupling goes as 1/S. Against measured couplings, HSE06's median error in size was 7% for nuclei other than transition-metal guests' own, which passed our check, and 39% for those, which missed it: d³ and d⁵ ions were too small, and the d⁷ and d⁸ ions of Co, Ni and Cu too large."], "members": [{"member": "C_O, S = 1/2", "HSE06": 94.0, "DD-PBE0": 95.5, "r²SCAN": 90.4, "PBEsol": 91.9}, {"member": "Ga_Al, S = 1/2", "note": "never the lowest charge", "HSE06": -27.7, "DD-PBE0": -28.7, "r²SCAN": -28.0, "PBEsol": -18.9}, {"member": "La_Al, S = 1/2", "note": "never the lowest charge", "HSE06": -32.7, "DD-PBE0": -33.9, "r²SCAN": -32.9, "PBEsol": -20.5}, {"member": "O_i, S = 1/2", "note": "never the lowest charge", "HSE06": -16.3, "DD-PBE0": -17.6, "r²SCAN": -14.8, "PBEsol": -12.6}, {"member": "Y_Al, S = 1/2", "note": "never the lowest charge", "HSE06": -31.9, "DD-PBE0": -33.0, "r²SCAN": -32.2, "PBEsol": -20.0}, {"member": "v_Al, S = 1", "note": "another state is close", "HSE06": -13.3, "DD-PBE0": -13.5, "r²SCAN": -12.4, "PBEsol": -10.2}, {"member": "v_O, S = 1/2", "note": "never the lowest charge", "HSE06": 881.0, "DD-PBE0": 883.0, "r²SCAN": 877.0, "PBEsol": 864.0}], "agreement": {"margin": 1.0, "all methods": {"on_each_member's_sign": {"agree": 7, "disagree": 0}, "on_each_pair's_order": {"agree": 20, "disagree": 0, "too_close_to_tell": 1}}, "DD-PBE0 against HSE06": {"on_each_member's_sign": {"agree": 7, "disagree": 0}, "on_each_pair's_order": {"agree": 20, "disagree": 0, "too_close_to_tell": 1}, "mean_difference": -0.186, "mean_absolute_difference_as_percent_of_the_mean_size": 0.8, "mean_absolute_difference_in_changes_between_members_as_percent_of_their_mean_size": 0.5}, "r²SCAN against HSE06": {"on_each_member's_sign": {"agree": 7, "disagree": 0}, "on_each_pair's_order": {"agree": 20, "disagree": 0, "too_close_to_tell": 1}, "mean_difference": -0.857, "mean_absolute_difference_as_percent_of_the_mean_size": 1.0, "mean_absolute_difference_in_changes_between_members_as_percent_of_their_mean_size": 0.9}, "PBEsol against HSE06": {"on_each_member's_sign": {"agree": 7, "disagree": 0}, "on_each_pair's_order": {"agree": 20, "disagree": 0, "too_close_to_tell": 1}, "mean_difference": 2.94, "mean_absolute_difference_as_percent_of_the_mean_size": 5.4, "mean_absolute_difference_in_changes_between_members_as_percent_of_their_mean_size": 4.0}}}, {"quantity": "the principal hyperfine coupling of ¹⁷O, for the shell and along the axis where it's largest in HSE06, in MHz", "methods_and_checks": ["These are calculated by DFT in VASP, in HSE06, a dielectric-dependent PBE0, r²SCAN and PBEsol, all at HSE06's static structure, with no spin–orbit coupling. Even in the hybrids, a small isotropic part can be off by tens of per cent or more for that reason, as each record's tests on radicals show. Each cell has one k-point. For the same spin density a coupling goes as 1/S. Against measured couplings, HSE06's median error in size was 7% for nuclei other than transition-metal guests' own, which passed our check, and 39% for those, which missed it: d³ and d⁵ ions were too small, and the d⁷ and d⁸ ions of Co, Ni and Cu too large."], "members": [{"member": "C_O, S = 1/2", "HSE06": -38.0, "DD-PBE0": -38.5, "r²SCAN": -40.5, "PBEsol": -35.8}, {"member": "Ga_Al, S = 1/2", "note": "never the lowest charge", "HSE06": -64.5, "DD-PBE0": -65.6, "r²SCAN": -66.9, "PBEsol": -63.4}, {"member": "La_Al, S = 1/2", "note": "never the lowest charge", "HSE06": -78.2, "DD-PBE0": -79.5, "r²SCAN": -82.8, "PBEsol": -75.5}, {"member": "O_i, S = 1/2", "note": "never the lowest charge", "HSE06": -274.0, "DD-PBE0": -284.0, "r²SCAN": -302.0, "PBEsol": -232.0}, {"member": "Y_Al, S = 1/2", "note": "never the lowest charge", "HSE06": -70.9, "DD-PBE0": -72.0, "r²SCAN": -74.8, "PBEsol": -68.7}, {"member": "v_Al, S = 1", "note": "another state is close", "HSE06": -151.0, "DD-PBE0": -159.0, "r²SCAN": -159.0, "PBEsol": -104.0}, {"member": "v_O, S = 1/2", "note": "never the lowest charge", "HSE06": -152.0, "DD-PBE0": -153.0, "r²SCAN": -157.0, "PBEsol": -150.0}], "agreement": {"margin": 1.0, "all methods": {"on_each_member's_sign": {"agree": 7, "disagree": 0}, "on_each_pair's_order": {"agree": 20, "disagree": 1}}, "DD-PBE0 against HSE06": {"on_each_member's_sign": {"agree": 7, "disagree": 0}, "on_each_pair's_order": {"agree": 20, "disagree": 0, "too_close_to_tell": 1}, "mean_difference": -3.29, "mean_absolute_difference_as_percent_of_the_mean_size": 2.8, "mean_absolute_difference_in_changes_between_members_as_percent_of_their_mean_size": 4.4}, "r²SCAN against HSE06": {"on_each_member's_sign": {"agree": 7, "disagree": 0}, "on_each_pair's_order": {"agree": 20, "disagree": 0, "too_close_to_tell": 1}, "mean_difference": -7.77, "mean_absolute_difference_as_percent_of_the_mean_size": 6.6, "mean_absolute_difference_in_changes_between_members_as_percent_of_their_mean_size": 9.2}, "PBEsol against HSE06": {"on_each_member's_sign": {"agree": 7, "disagree": 0}, "on_each_pair's_order": {"agree": 20, "disagree": 0, "too_close_to_tell": 1}, "mean_difference": 14.2, "mean_absolute_difference_as_percent_of_the_mean_size": 12.0, "mean_absolute_difference_in_changes_between_members_as_percent_of_their_mean_size": 22.7}}}]}